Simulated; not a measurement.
{"formula": "Fr2CdBr2Cl2", "space_group": "I4/mmm", "property": "Bader charges", "method": {"name": "r²SCAN+rVV10, with Bader's analysis of the density", "program": "our DFT code", "known_error": "In our tests on over 100 crystals, our DFT code's and VASP's mean charges of an element differed by 0.01 e in the median, and by about 0.3 e at most, in perchlorates, where our DFT code's match a calculation with all the electrons."}, "notes": ["A Bader charge is not an oxidation state: in a salt it's usually smaller, and in an alloy it also counts how the atoms share the space.", "Our own script averages the atoms' charges, and gives any maximum of the density on a bond between two like atoms of a non-metal or metalloid to those atoms.", "The values leave out spin–orbit coupling.", "The remaining notes are on the crystal's structure and ground state.", "Nearly all the compounds of Fr from which the hull is built are copies of like elements' compounds, so a missing competing phase is likelier than usual.", "The gap of a halide in r²SCAN+rVV10 is typically 25 to 35% too narrow, by our tests.", "With spin–orbit coupling a gap in r²SCAN+rVV10 is usually too narrow, so it needn't be nearer the real one than the gap without."], "values": {"mean_charges_e": {"Fr": 0.86, "Cd": 1.17, "Br": -0.72, "Cl": -0.73}, "mean_basin_volumes_Å3": {"Fr": 42.6, "Cd": 16.2, "Br": 42.4, "Cl": 29.1}}, "structure": {"cell": {"a": 5.338, "c": 17.688}, "sites": [["Fr", "4e", 0, 0, 0.3623], ["Cd", "2a", 0, 0, 0], ["Br", "4e", 0, 0, 0.1541], ["Cl", "4c", 0, 0.5, 0]], "relaxed_in": "r²SCAN+rVV10", "starting_structure": "a guess, made by putting other elements into another crystal's structure, with its cell estimated from like compounds, by learned potentials and a fit to DFT's volumes"}, "ground_state": {"method": "r²SCAN+rVV10", "program": "our DFT code", "energy_above_hull_meV_per_atom": 0, "magnetic_order": "none"}, "notes_on_the_results": {"notes": ["The basins leave out 3% of the cell, where the density is under 0.001 electrons per bohr³."]}, "run_times": {"this_property": ["Our DFT code, r²SCAN+rVV10 single point with Bader charges (7 atoms, 147 k-points): 33 s on 4 vCPUs (Intel Xeon)."]}}